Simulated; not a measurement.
{"formula": "La2Y2Ge2O", "space_group": "I4/mmm", "property": "magnetic ground state among collinear orders", "method": {"name": "r²SCAN", "program": "dft", "known_error": "On metals with no moment on V to Ni or in an f shell in our tests, it told rightly whether a magnet has a net moment or is an antiferromagnet in 4 of 7, gave moments to 7 of 18 that have no magnetic order, and made weak magnets' moments several times too large. Its competing phases and elements may have used any of our builds. Put on one zero, their energies agreed within 0.13 meV per atom in nine of ten, but about one magnetic run in fifty ended in another state."}, "notes": ["The moments are spins alone, and a site's is that within a sphere whose radius is about 0.4 of its atom's shortest bond.", "The polarisation is averaged over about 0.1 eV.", "r²SCAN can give a metal moments that are too large, or that the real one lacks, and can choose the wrong order."], "caution": "Some of these results are doubtful; see the notes after them.", "structure": {"cell": {"a": 4.553, "c": 16.568}, "sites": [["La", "4e", 0, 0, 0.1779], ["Y", "4c", 0, 0.5, 0], ["Ge", "4e", 0, 0, 0.3732], ["O", "2a", 0, 0, 0]], "relaxed_in": "r²SCAN", "starting_structure": "a guess, made by putting other elements into another crystal's structure, and relaxing or resizing it with learned potentials"}, "values": {"magnetic_order": "ferromagnetic", "kind_of_order_is_decided_in_this_method": true, "net_moment_μB_per_formula_unit": 1.49, "magnetisation_T": 0.1, "site_moments_μB": {"La": 0.2, "Y": 0.03, "Ge": -0.04}, "spin_polarisation_at_fermi_level_percent": 47, "list_of_orders": [{"order": "parallel spins", "energy_meV_per_magnetic_atom": 0}, {"order": "spins opposed in all of the La–La pairs at 5.89 Å", "energy_meV_per_magnetic_atom": 10.2}, {"order": "no moments", "energy_meV_per_magnetic_atom": 78}]}, "ground_state": {"method": "r²SCAN", "program": "dft", "energy_above_hull_meV_per_atom": 1}, "notes_on_the_results": {"notes": ["By their coarse meshes of k-points, the list's energies can be several meV off.", "The pairs that O bridges at over 140° are La–O–La at 5.89 Å (180°).", "This is the lowest state found from nine collinear starts. The list's distances and energies, per La, are from rougher runs with fewer k-points, on the structure relaxed from parallel spins. With the full k-points, and relaxed only where that promised a gain, the best other state lies 8.5 meV per La higher. Most of the moment lies outside the spheres of the atoms that count as magnetic, so these energies aren't couplings between those atoms' spins."]}}